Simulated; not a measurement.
{"formula": "YPd2Au3", "space_group": "Imm2", "property": "Bader charges", "method": {"name": "r²SCAN, with Bader's analysis of the density", "program": "our DFT code", "known_error": "In our tests on over 100 crystals, our DFT code's and VASP's mean charges of an element differed by 0.01 e in the median, and by about 0.3 e at most, in perchlorates, where our DFT code's match a calculation with all the electrons."}, "notes": ["A Bader charge is not an oxidation state: in a salt it's usually smaller, and in an alloy it also counts how the atoms share the space.", "Our own script averages the atoms' charges, and gives any maximum of the density on a bond between two like atoms of a non-metal or metalloid to those atoms.", "Electrons between the atoms, as in an electride, count as an atom's unless the density has a maximum there.", "The values leave out spin–orbit coupling."], "values": {"mean_charges_e": {"Y": 1.9, "Pd": -0.3, "Au": -0.43}, "mean_basin_volumes_Å3": {"Y": 14.7, "Pd": 17.3, "Au": 20.4}}, "structure": {"cell": {"a": 5.382, "b": 5.426, "c": 7.566}, "sites": [["Y", "2a", 0, 0, 0], ["Pd", "4d", 0, 0.2493, 0.3713], ["Au", "2b", 0, 0.5, 0.742], ["Au", "4c", 0.2496, 0, 0.6204]], "relaxed_in": "r²SCAN", "starting_structure": "a guess, made by putting other elements into another crystal's structure, and relaxing or resizing it with learned potentials"}, "ground_state": {"method": "r²SCAN", "program": "our DFT code", "energy_above_hull_meV_per_atom": 0, "magnetic_order": "none"}, "run_times": {"this_property": ["Our DFT code, r²SCAN single point with Bader charges (6 atoms, 9×9×9 k-mesh): 36 s on 4 vCPUs (AMD EPYC)."]}}